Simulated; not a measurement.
{"property": "local vibrational modes of a defect", "host": "4H-SiC", "formula": "SiC", "defect": "C on a site of Si paired with N on a site of C", "symbol": "C_Si–N_C", "charge": "-1", "space_group_of_the_host": "P6_3mc", "series": ["Local modes of N on a site of C paired with another defect, in 4H-SiC", "Local modes of C_Si–N_C in 4H-SiC, by charge", "Local modes of C_Si–N_C(-1) across hosts"], "method": "Every value is calculated by DFT, and not measured, in the plane-wave PAW program VASP 6.6.1, and is in the meta-GGA r²SCAN unless it's under another method's name. The cell has 96 sites, on the lattice of r²SCAN in our DFT code, with one mean-value k-point, a cutoff of 500 eV and the PAW files C_GW_new, N_GW_new and Si. Its charge has a uniform background, and its forces no correction for that. Each run began with a rough one in PBEsol, from neutral atoms, whose mismatch in charge can set off a BRMIX warning there. The form and spin that it starts from were the lowest at this charge in HSE06, in a search of many sites, shapes and spins in our DFT code, on an earlier build, in which this charge is stable for some Fermi levels. That leaves out states whose carrier spreads into the host's bands. Such a search misses a lower form in about 4% of cases. r²SCAN relaxed that start, and moved each light atom (C#1 and N#2) by ±0.02 Å along three axes. The other force constants began as the perfect supercell's in r²SCAN, with guessed springs for new bonds. Those that a local mode needs were then calculated, by further moves along it, until at least 95% of it lay along calculated moves. That analysis is by our own code. To compare methods, the screened hybrid HSE06 and the GGAs PBEsol and RPBE were each set to relax the defect in that cell, and to move one light atom there along its stiffest axis. All keep that one lattice. Each method's own would change its values. There is no dispersion term, spin–orbit coupling, temperature or zero-point expansion of the lattice.", "lab_check": "For modes of heavier atoms, r²SCAN passed a check against 45 measured lines in semiconductors, with none in an oxide. It found no mode for one. Its harmonic values of the rest were 2.0% off on average and 9% at worst, and its changes between defects in one host were 8% off, with the right sign in 269 of the 270 that were over 3%. HSE06 was about 2% off, and PBEsol and RPBE 3 to 4% too low. Over both H and heavier atoms, 45 isotope shifts were 4.6% off. Most of the measured lines were read in abstracts, reviews and tables, and no mode in a gap of the host's bands was among them.", "known_error": "In 95 defects in oxides, nitrides and other crystals with wide gaps, a cell of about twice this size changed local modes by 0.5% on average and 2.6% at most, but for one that relaxed otherwise. A 2×2×2 k-mesh changed those of about 120 defects by 0.2% on average and 3% at most. Harder PAW files at 950 eV changed 115 defects' modes by 0.5% on average and 7% at most. Moving every atom changed three defects' by at most 0.2%. A mode near a band's edge can count as local in one cell and not in another, and one can be missed if it's weakly localised, above all in a gap, or if it lies mostly on a displaced neighbour. Under 1,000 cm⁻¹ HSE06's values, which come from its forces, are now and then rough. ", "definitions": "A local mode here lies outside the perfect crystal's phonon bands (over 1% above their top, or in a gap and 2.5% clear of them), and has at least 30% of its kinetic energy on the light atoms and their neighbours. The defect's other atoms may have modes of their own, which are given apart, and only where they were calculated and lie over 2% above the bands. The point group is that of the atoms within about 3 Å of the defect, to 0.05 Å. Modes that it makes degenerate are given as one, at their mean, since the cell's shape and its k-points can split them, and can lower the point group too. Wavenumbers are harmonic unless they're called anharmonic, and are for each element's commonest isotope. Whether a mode shows in infrared absorption or Raman scattering isn't calculated. A light atom's force constants and own wavenumbers are with every other atom held, along its three principal axes, and aren't lines of a spectrum. Its quartiles are those of the wavenumbers among which its kinetic energy along that axis is shared once all atoms move. Inside the host's bands these are rough, since they rest mostly on the perfect crystal's force constants, and are no sharp lines. A small v is a vacancy.", "structure_in_r²SCAN": {"shape": "One C lies 0.77 Å from a 4-fold site of Si, with 3 C at 1.61 Å. One N lies 0.33 Å from a 4-fold site of C, with 3 Si at 1.77 Å. Those two atoms are 2.98 Å apart.", "point_group": "Cs", "atoms_Å": {"C#1": "0.000 0.000 0.000", "N#2": "2.424 1.405 -1.008", "C#3": "0.560 0.326 1.470", "C#4": "0.568 -1.272 -0.805", "C#5": "-0.819 1.131 -0.800", "Si#6": "2.208 1.282 -2.757", "Si#7": "2.207 3.018 -0.311", "Si#8": "3.713 0.408 -0.312"}, "largest_force_left_eV/Å": 0.008}, "electrons_in_r²SCAN": {"net_spin_μB": 0, "least_gap_within_one_spin_at_the_k_point_eV": 1.34, "energies_of_other_net_spins_above_it_unrelaxed_eV": {"2 μB": 1.3}}, "top_of_the_host's_phonon_bands_in_r²SCAN": "956 cm⁻¹, from the force constants of a perfect cell of 160 sites. Those lack the long-range field of the longest longitudinal optical waves, which may lie higher, or in a gap. Without that field a gap among the optical bands can also close, and a mode in it then isn't listed.", "local_modes": "In r²SCAN none was found about C#1 and N#2, whose motion is shared among the host's own modes, or only weakly localised.", "light_atoms_in_r²SCAN": [{"atom": "C#1", "neighbours_Å": {"C#3": 1.606, "C#4": 1.609, "C#5": 1.609}, "principal_axes": [{"axis": "0.15 0.39 0.91", "force_constant_eV/Å²": 25.0, "own_wavenumber_cm⁻¹": 753, "quartiles_cm⁻¹": [560, 790, 910]}, {"axis": "-0.55 0.80 -0.25", "force_constant_eV/Å²": 24.7, "own_wavenumber_cm⁻¹": 748, "quartiles_cm⁻¹": [570, 770, 920]}, {"axis": "0.82 0.46 -0.33", "force_constant_eV/Å²": 9.59, "own_wavenumber_cm⁻¹": 466, "quartiles_cm⁻¹": [400, 450, 460]}]}, {"atom": "N#2", "neighbours_Å": {"Si#6": 1.767, "Si#7": 1.77, "Si#8": 1.773}, "principal_axes": [{"axis": "-0.38 0.88 0.27", "force_constant_eV/Å²": 30.2, "own_wavenumber_cm⁻¹": 765, "quartiles_cm⁻¹": [770, 800, 870]}, {"axis": "-0.45 0.08 -0.89", "force_constant_eV/Å²": 29.6, "own_wavenumber_cm⁻¹": 758, "quartiles_cm⁻¹": [760, 800, 860]}, {"axis": "0.81 0.46 -0.37", "force_constant_eV/Å²": 10.8, "own_wavenumber_cm⁻¹": 459, "quartiles_cm⁻¹": [360, 440, 560]}]}], "own_wavenumber_of_N#2_along_its_stiffest_axis": {"by_method_cm⁻¹": {"r²SCAN": 765, "HSE06": 773, "PBEsol": 750, "RPBE": 751}, "methods'_range_as_%_of_their_mean": 3.0}, "bonds_by_method_Å": {"mean from C#1 to C#3, C#4 and C#5": {"r²SCAN": 1.608, "HSE06": 1.601, "PBEsol": 1.579, "RPBE": 1.592}, "mean from N#2 to Si#6, Si#7 and Si#8": {"r²SCAN": 1.77, "HSE06": 1.768, "PBEsol": 1.775, "RPBE": 1.777}}, "host_crystal": {"primitive_cell_Å": ["3.0779 0.0000 0.0000", "-1.5390 2.6655 0.0000", "0.0000 0.0000 10.0772"], "supercell_matrices": {"96 sites": [[4, 2, 0], [-2, 2, 0], [1, 2, 1]]}}, "run_times": ["r²SCAN relaxation, force constants and local modes, in VASP, in the small cell (96 atoms): 1,435 s on 16 vCPUs (AMD EPYC).", "HSE06 relaxation and displacements, in VASP, in the small cell (96 atoms): 1,350 s on 32 vCPUs (AMD EPYC).", "PBEsol relaxation and displacements, in VASP, in the small cell (96 atoms): 217 s on 16 vCPUs (AMD EPYC).", "RPBE relaxation and displacements, in VASP, in the small cell (96 atoms): 236 s on 16 vCPUs (AMD EPYC).", "r²SCAN single point at another spin, in VASP, in the small cell (96 atoms): 147 s on 16 vCPUs (AMD EPYC)."]}